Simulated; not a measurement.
{"property": "nucleation of a metal on a surface: a small cluster, flat against heaped", "metal": "In", "atoms": 4, "substrate": "TiN(111), with a full layer of O in the places of the next N", "series": ["In clusters on TiN(111), with a full layer of O in the places of the next N, by the number of atoms", "Clusters of 4 atoms on TiN(111), with a full layer of O in the places of the next N, by the metal", "Clusters of 4 In atoms, by the substrate"], "slab": "The slab was cut from the bulk crystal, with 7 atomic layers, of which 4 are Ti. The lowest 3 are held at the bulk's places. A held layer of O covers its back. Its cell has 108 atoms. The full, ordered layer is an idealised ending.", "method": "Plane-wave PAW DFT, with a dipole correction, a 3×3 k-mesh and 0.15 eV of Gaussian smearing, from which the energies are extrapolated to none. r²SCAN+rVV10 (cutoff 570 eV) chose the structures. RPBE (510 eV) and PBEsol (510 eV) relaxed those again wherever they give a value, with no wider search. All are on r²SCAN+rVV10's lattice. In the DFT code each final energy had a search for lower electronic states with collinear spins, which doesn't try every magnetic order. There is no spin–orbit, zero-point or thermal term, and no vibrations were calculated. The free atom is in each method's lowest state, which needn't be the real atom's.", "search": "The learned potentials PET-MAD-S v1.6.0 and PET-OMat-S v1.0.0 (with D3) and a third one relaxed 490 random, grown and altered starts, and any that split or came within 4.3 Å of its periodic image was dropped. r²SCAN+rVV10 at 450 eV on a 2×2 k-mesh shifted off Γ began to relax 14 of their low structures, and went on with 6, of which 4 had the full settings. A potential also chose some of the relaxations' steps, but every structure here ends on DFT's own forces (at most 0.06 eV/Å, or 0.08 in the other relaxed methods).", "definitions": "A cluster is heaped if an atom sits on top of others, or stands over 1.2 Å above one and clearly further from the slab, so an upright one counts. Any other is called flat, and can be tilted, puckered or even three-dimensional. Either may be a saddle. One under which a bond of the slab has parted counts apart, as reacted. Reactions, alloying and defects weren't searched for. But for their difference, the energies are of the lower of flat and heaped, and a positive binding is a gain.", "known_errors": "This method missed our own marks against measurements. In r²SCAN+rVV10, dimers' binding on metals had a median error of 47% (0.09 eV; always guessing the measured median gives 34%), too strong in 6 of 14, with the right sign in 10 of 11 changes over 0.1 eV. Lone atoms' binding, nearly all on metals, had a median error of 26% (0.53 eV; always guessing the measured median gives 15%), too strong in 21 of 26, with the right sign in 48 of 62 changes over 0.1 eV. Whether the flat cluster of six is the lower gave the observed wetting in 50 of 59 pairs, and wrongly said 'wets' in 9 and 'does not wet' in 0, while guessing that metals alone are wetted gets 50. No nitride, silica or passivated face was among these. A search of twice the effort from another seed, on 25 random pairs of this sort, ended over 0.1 eV lower for 8 of 129 structures and as much higher for 1 (by at most 1.2 eV, or 11% of that one's binding against free atoms). It found 6 forms that the first hadn't, and missed 3. With a denser mesh (and a metal one layer thicker) or a wider sheet, the binding per atom of 12 clusters of four against free atoms moved by at most 0.09 eV (2%). Heaped less flat moved by at most 0.11 eV (10% of its mean size), but for one case whose new search missed the lowest heap, by 2.0 eV.", "energies_eV": {"heaped less flat, for the whole cluster (positive if flat is lower)": {"r²SCAN+rVV10": 0.83, "PBEsol": 0.6}, "binding per atom, against lone adatoms": {"r²SCAN+rVV10": -0.24, "PBEsol": -0.26}, "binding of the last atom, against a lone adatom": {"r²SCAN+rVV10": -0.42, "PBEsol": -0.47}, "binding per atom, against free atoms": {"r²SCAN+rVV10": 2.52, "PBEsol": 2.48}, "binding against two clusters, of 2 and 2 atoms": {"r²SCAN+rVV10": -0.48, "PBEsol": -0.52}}, "agreement_on_the_sign": {"heaped less flat, for the whole cluster (positive if flat is lower)": "all 2 methods agree", "binding per atom, against lone adatoms": "all 2 methods agree"}, "changes_of_form": ["In RPBE the flat cluster fell apart."], "structures_in_r²SCAN+rVV10": {"surface_cell_ang": [[10.35, 0.0], [-5.17, 8.96]], "flat": {"shape": "planar", "raised_atoms": 0, "distances_between_neighbours_ang": [3.74, 3.81, 3.83], "each_atom's_nearest_in_the_slab_ang": ["O 2.31, O 2.52, O 2.65", "O 2.32, O 2.35", "O 2.32, O 2.44, O 2.58", "O 2.36, O 2.36, O 2.70"], "heights_over_the_clean_slab's_highest_atom_but_H_ang": [1.93, 1.94, 1.89, 1.9], "largest_move_of_a_slab_atom_but_H_ang": 0.14, "bader_charge_e": 3.07, "atoms'_Hirshfeld_moments_muB": [0.0, 0.0, 0.0, 0.0], "moment_of_the_cell_muB": 0.0, "work_function_eV": 3.68, "binding_within_the_cluster_lifted_off_and_frozen_eV": 2.95, "binding_of_that_frozen_cluster_to_the_slab_eV": 7.15, "distance_to_its_periodic_image_ang": 5.4, "atoms_from_its_middle_ang": ["In -1.37 -1.81 0.02", "In 1.95 1.95 0.02", "In 2.46 -1.75 -0.03", "In -3.04 1.62 -0.01"], "nearest_slab_atoms_ang": ["O -2.00 -3.09 -1.80", "O 3.12 -3.09 -1.80", "O 3.11 2.80 -1.80", "O 0.61 1.35 -1.81", "O -2.05 2.79 -1.80", "O -4.56 1.34 -1.80", "O 3.11 -0.18 -1.78", "O -2.02 -0.16 -1.77", "O 0.57 -1.65 -1.78", "Ti -1.15 -1.63 -2.98", "Ti 1.41 2.86 -2.95", "Ti -3.77 2.87 -2.92", "Ti 4.05 -1.63 -2.90", "O 0.57 4.32 -1.85", "Ti 1.40 -3.16 -2.89"]}, "heaped": {"shape": "three-dimensional", "raised_atoms": 1, "distances_between_neighbours_ang": [3.15, 3.15, 3.15, 3.51, 3.51, 3.51], "each_atom's_nearest_in_the_slab_ang": ["O 2.23, O 2.23", "O 2.23, O 2.23", "O 2.23, O 2.23", "O 3.99"], "heights_over_the_clean_slab's_highest_atom_but_H_ang": [1.76, 1.76, 1.76, 4.17], "largest_move_of_a_slab_atom_but_H_ang": 0.18, "bader_charge_e": 2.86, "atoms'_Hirshfeld_moments_muB": [0.0, 0.0, 0.0, 0.0], "moment_of_the_cell_muB": 0.0, "work_function_eV": 3.27, "binding_within_the_cluster_lifted_off_and_frozen_eV": 4.63, "binding_of_that_frozen_cluster_to_the_slab_eV": 4.64, "distance_to_its_periodic_image_ang": 7.5, "atoms_from_its_middle_ang": ["In -1.01 1.76 -0.60", "In 2.03 0.00 -0.60", "In -1.01 -1.76 -0.60", "In 0.00 0.00 1.81"], "nearest_slab_atoms_ang": ["O 2.56 1.42 -2.24", "O -0.05 2.92 -2.24", "O -2.51 -1.50 -2.24", "O -0.05 -2.92 -2.24", "O 2.56 -1.42 -2.24", "O -2.51 1.50 -2.24", "O 0.00 0.00 -2.18", "Ti -1.75 -3.04 -3.39", "Ti 3.51 0.00 -3.39", "Ti -1.75 3.04 -3.39", "Ti 0.87 -1.50 -3.40", "Ti -1.73 0.00 -3.40", "Ti 0.87 1.50 -3.40"]}}, "lone_adatom": {"binding_against_the_free_atom_eV": {"r²SCAN+rVV10": 2.77, "RPBE": 2.19, "PBEsol": 2.73}, "in_r²SCAN+rVV10": {"each_atom's_nearest_in_the_slab_ang": ["O 2.50, O 2.50, O 2.51"], "heights_over_the_clean_slab's_highest_atom_but_H_ang": [1.93], "largest_move_of_a_slab_atom_but_H_ang": 0.09, "bader_charge_e": 0.84, "atoms'_Hirshfeld_moments_muB": [0.0], "moment_of_the_cell_muB": 0.0, "work_function_eV": 4.7}}, "free_atom's_unpaired_electrons": {"r²SCAN+rVV10": 1.0, "RPBE": 1.0, "PBEsol": 1.0}, "clean_slab_in_r²SCAN+rVV10": {"work_function_eV": 5.64}, "other_runs": "Those of the lone adatom, the clean slab and the other references are in this pair's record of two atoms, and each smaller cluster's in its own.", "run_times": ["relaxations with a learned potential, and not DFT, 4 runs (112 atoms): 1 to 25 s each on one shared H100.", "search for a cluster's structures on the learned potential PET-MAD-S v1.6.0 (112 atoms): 527 s on 8 vCPUs (AMD EPYC).", "search for a cluster's structures on the learned potential PET-OMat-S v1.0.0 (112 atoms): 537 s on 8 vCPUs (AMD EPYC).", "r²SCAN+rVV10 points of a first look at a cluster, in the DFT code, 6 runs (112 atoms): 58 to 200 s each on 8 vCPUs (AMD EPYC, AMD EPYC 9755, Intel Xeon).", "r²SCAN+rVV10 points of a first look at a cluster (first steps chosen on PET-OMat-S v1.0.0, corrected to them), in the DFT code, 3 runs (112 atoms): 96 to 163 s each on 8 vCPUs (AMD EPYC 9755, Intel Xeon).", "r²SCAN+rVV10 points of a first look at a cluster (first steps chosen on PET-MAD-S v1.6.0, corrected to them), in the DFT code, 5 runs (112 atoms): 62 to 170 s each on 8 vCPUs (AMD EPYC).", "r²SCAN+rVV10 points that relax a cluster (first steps chosen on PET-OMat-S v1.0.0, corrected to them), in the DFT code (112 atoms): 290 s on 8 vCPUs (AMD EPYC 9755).", "r²SCAN+rVV10 points that relax a cluster, with the search for lower states, in the DFT code (112 atoms): 373 s on 32 vCPUs (AMD EPYC).", "r²SCAN+rVV10 points that relax a cluster, with the search for lower states (first steps chosen on PET-OMat-S v1.0.0, corrected to them), in the DFT code (112 atoms): 648 s on 32 vCPUs (AMD EPYC 9755).", "r²SCAN+rVV10 points that relax a cluster, with the search for lower states (first steps chosen on PET-MAD-S v1.6.0, corrected to them), in the DFT code, 2 runs (112 atoms): 375 to 597 s each on 32 vCPUs (AMD EPYC, AMD EPYC 9755).", "RPBE points that relax a cluster, with the search for lower states, in the DFT code (112 atoms): 620 s on 32 vCPUs (AMD EPYC 9755).", "PBEsol points that relax a cluster, with the search for lower states, in the DFT code (112 atoms): 355 s on 32 vCPUs (AMD EPYC 9755).", "r²SCAN+rVV10 single points of a cluster lifted off its slab, with the search for lower states, in the DFT code, 2 runs (4 atoms): 323 to 502 s each on 8 vCPUs (AMD EPYC 9755, Intel Xeon).", "RPBE points that relax a cluster, with the search for lower states (first steps chosen on PET-MAD-S v1.6.0, corrected to them), in the DFT code (112 atoms): 553 s on 32 vCPUs (Intel Xeon).", "PBEsol points that relax a cluster, with the search for lower states (first steps chosen on PET-MAD-S v1.6.0, corrected to them), in the DFT code (112 atoms): 303 s on 32 vCPUs (AMD EPYC 9755)."]}